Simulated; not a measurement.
{"series": "Local modes of Pd_Si–H_i in silicon, by charge", "what_changes": "the charge", "about": "These values are gathered from the members' own records, and the series may have further members that aren't given here. A pair of members is compared in the methods that have both. The methods disagree on it if two put it in opposite orders, each by more than any stated margin, and it's otherwise too close to tell if one is within that margin. Signs are counted likewise. A percentage is null where the mean size is within the margin. Agreement between methods doesn't show that they're right.", "quantities": [{"quantity": "the harmonic wavenumber of the highest local vibrational mode of the defect's light atoms and their neighbours, in cm⁻¹", "methods_and_checks": ["Plane-wave PAW DFT in VASP, by finite displacements, in cells of 64 to 224 sites. Each method relaxes the defect itself, on one fixed lattice. A mode counts as local only outside the host's phonon bands, so a defect with none may still vibrate faster than one whose mode lies in a gap between them. Another method's value is for the mode that is highest in r²SCAN, though it may not be that method's own highest. It's r²SCAN's value times their ratio, which may be from a smaller cell or fewer k-points. A small v is a vacancy. For modes of H, r²SCAN passed a check against 43 measured lines, mostly stretches, in Si, Ge, III–V and II–VI compounds and oxides. Taking the anharmonic fundamental where one is given, it was 3.3% off on average and 12% at worst, and its changes between defects in one host were 15% off, with the right sign in all 61 that were over 3%. Ten of those stretches have only a harmonic value, which was 5% too high on average. With the same anharmonic shifts, HSE06 was about 4% off (mostly too high), PBEsol 6% (mostly too low) and RPBE 3%."], "members": [{"member": "-1", "note": "In r²SCAN it lies 255% above the host's phonon bands. The light atom with the largest share is H (99%), which is nearest to Pd at 1.62 Å. Its form may be metastable in r²SCAN. Its spin is undecided.", "r²SCAN": 1844.0, "HSE06": 1878.0, "PBEsol": 1765.0, "RPBE": 1754.0}, {"member": "0", "note": "In r²SCAN it lies 220% above the host's phonon bands. The light atom with the largest share is H (99%), which is nearest to Pd at 1.67 Å and Si at 1.71 Å.", "r²SCAN": 1664.0, "HSE06": 1686.0, "PBEsol": 1658.0, "RPBE": 1608.0}, {"member": "+1", "note": "In r²SCAN it lies 199% above the host's phonon bands. The light atom with the largest share is H (99%), which is nearest to Si at 1.63 Å and Pd at 1.70 Å.", "r²SCAN": 1550.0, "HSE06": 1590.0, "PBEsol": 1548.0, "RPBE": 1509.0}], "agreement": {"margin": 10.0, "all methods": {"on_each_member's_sign": {"agree": 3, "disagree": 0}, "on_each_pair's_order": {"agree": 3, "disagree": 0}}, "HSE06 against r²SCAN": {"on_each_member's_sign": {"agree": 3, "disagree": 0}, "on_each_pair's_order": {"agree": 3, "disagree": 0}, "mean_difference": 32.0, "mean_absolute_difference_as_percent_of_the_mean_size": 1.9, "mean_absolute_difference_in_changes_between_members_as_percent_of_their_mean_size": 6.1}, "PBEsol against r²SCAN": {"on_each_member's_sign": {"agree": 3, "disagree": 0}, "on_each_pair's_order": {"agree": 3, "disagree": 0}, "mean_difference": -29.0, "mean_absolute_difference_as_percent_of_the_mean_size": 1.7, "mean_absolute_difference_in_changes_between_members_as_percent_of_their_mean_size": 26.2}, "RPBE against r²SCAN": {"on_each_member's_sign": {"agree": 3, "disagree": 0}, "on_each_pair's_order": {"agree": 3, "disagree": 0}, "mean_difference": -62.3, "mean_absolute_difference_as_percent_of_the_mean_size": 3.7, "mean_absolute_difference_in_changes_between_members_as_percent_of_their_mean_size": 16.7}}}]}